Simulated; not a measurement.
{"formula": "Fr2NaRuF6", "space_group": "Fm-3m", "property": "orbital make-up of the electronic states", "method": {"name": "r²SCAN, with Löwdin's projections of the states", "program": "our DFT code", "known_error": "In our tests on 61 crystals, our DFT code and VASP agreed within 0.05 eV on a centre and 1 point on a share nine times in ten, but another choice of orbitals often changes a share by 10 to 60% of itself, and typically moves a centre by 0.1 eV, or by 0.3 for an early metal's d and 0.7 for a metal's p."}, "notes": ["Our DFT code projects the states on free atoms' orbitals, made orthogonal by Löwdin's method, and our own script averages over energy, so counts and shares are approximate.", "A shell's centre is the mean energy of the middle 80% of its filled states, over all its element's atoms, and its marks are the means around their 10% and 90% points. Its count includes its share of the bonds, so a formally empty shell has one too.", "What a shell has below the lowest energy that is counted, as in the 2s bands of N, O and F, is left out, so its count can be short.", "Energies are from the valence-band top, and states are counted down to −12 eV. A shell may have gaps between its marks, so its centre is a mean and needn't be a level. Weight in a distant band can pull a mark far out, and the centre too.", "The shares of the highest filled and the lowest empty state are means over any states that are degenerate with them. Those within 0.3 eV can differ, since a flatter band nearby can outweigh that state.", "The rest of the states lies in shells that aren't named, such as most elements' outer s, or in no orbital, as between the atoms. Most metals' empty p shells aren't projected on, so their neighbours' counts and shares take in part of that weight.", "The values leave out spin–orbit coupling.", "The remaining notes are on the crystal's structure and ground state.", "Nearly all the compounds of Fr from which the hull is built are copies of like elements' compounds, so a missing competing phase is likelier than usual.", "The magnetic orders were compared without spin–orbit coupling, which is strong on Ru, and can change which is lowest.", "r²SCAN can choose the wrong magnetic order, or give one to a crystal that really has none."], "caution": "The crystal's structure or ground state is in some doubt; see the notes after the results.", "structure": {"cell": {"a": 8.892}, "sites": [["Fr", "8c", 0.25, 0.25, 0.25], ["Na", "4a", 0, 0, 0], ["Ru", "4b", 0.5, 0.5, 0.5], ["F", "24e", 0.2723, 0, 0]], "relaxed_in": "r²SCAN", "starting_structure": "a guess, made by putting other elements into another crystal's structure, with its cell estimated from like compounds, by learned potentials and a fit to DFT's volumes"}, "values": {"filled_shells": {"Ru 4d": {"electrons_per_atom": 6.1, "centre_eV": -2.25, "lower_mark_eV": -6.8, "upper_mark_eV": 0.0}, "F 2p": {"electrons_per_atom": 5.7, "centre_eV": -4.93, "lower_mark_eV": -6.8, "upper_mark_eV": -3.7}}, "shares_within_0.3_eV_of_the_valence_band_top_percent": {"Ru 4d": 79, "F 2p": 19, "the rest": 1}, "shares_within_0.3_eV_of_the_conduction_band_bottom_percent": {"Ru 4d": 83, "F 2p": 16, "the rest": 1}, "shares_of_the_highest_filled_state_percent": {"Ru 4d": 79, "F 2p": 20, "the rest": 1}, "shares_of_the_lowest_empty_state_percent": {"Ru 4d": 84, "F 2p": 14, "the rest": 3}, "other_spins_edge_below_the_valence_band_top_eV": 0.37, "other_spins_edge_above_the_conduction_band_bottom_eV": 1.33, "top_and_bottom_have_opposite_spins": false}, "ground_state": {"method": "r²SCAN", "program": "our DFT code", "energy_above_hull_meV_per_atom": 10, "magnetic_order": "ferromagnetic", "kind_of_order_is_decided_in_this_method": false}, "notes_on_the_results": {"notes": ["The remaining notes are on the crystal's structure and ground state.", "The magnetic order is undecided, since the lowest states are too close to rank with confidence.", "The gap depends on the order: in r²SCAN and on the same k-points, another state, with opposed spins and no net moment, has a gap that is 0.06 eV wider.", "A distortion to a lower symmetry strains the crystal by up to 0.6% and shifts atoms by up to 0.04 Å, which is averaged out in the structure that is given.", "Without a U, the gap in r²SCAN of a compound with moments on an open d shell can be several times too narrow."]}, "run_times": {"this_property": ["Our DFT code, r²SCAN single point with density of states (10 atoms, 7×7×7 k-mesh, 13×13×13 k-mesh for the density of states, spin-polarised): 35 s on 16 vCPUs (Intel Xeon)."]}}